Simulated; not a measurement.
{"title": "Na dissolved in TaB₂", "series": ["Guests in TaB₂, between the sites", "Guests in TaB₂, on the Ta site", "Na in conducting borides, oxides and phosphides, between the sites", "Na in conducting borides, oxides and phosphides, on a metal's site"], "method": "Plane-wave PAW DFT in our DFT code, in a neutral periodic cell of the ideal crystal, of fixed size, at 0 K, with no zero-point energy or spin–orbit coupling. The learned potentials PET-MAD-S 1.6 and PET-OMat-S 1.0 proposed starting structures, and give none of the values. r²SCAN relaxed them with quicker settings: a 2×2×2 k-mesh, a smearing of 0.2 eV, coarser grids, larger cores for a host's late metals, and plane waves that fade out around 390 eV. r²SCAN's energies are single points at those structures, on a 6×6×5 mesh (interpolated from a coarser one) with that cutoff at 390 eV and a search for lower electronic and magnetic states, and are extrapolated from a smearing of 0.1 eV to none. PBEsol, RPBE and optB86b-vdW gave single points on the coarse mesh, with spin only where r²SCAN has moments and with those structures stretched to each one's own lattice, and take r²SCAN's correction for the mesh. Tantalum has 13 valence electrons.", "definitions": "A solution energy is that of putting one guest atom in the crystal, and is positive where that costs energy. The guest comes from body-centred cubic Na. A removed host atom joins its own pure element (body-centred cubic Ta; α-rhombohedral B), so energies for different sites aren't for one equilibrium. A relaxation volume is by how much the defect would swell the crystal at a fixed shape (which the bulk modulus also assumes), from the cell's pressure. The strain energy is roughly what that swelling would take off the solution energy, and hasn't been taken off.", "known_errors": "These solution energies haven't been checked against measurements. In tests, a final mesh 1.6 times as dense moved 9 solution energies by 0.03 eV on average (0.9% of their size, and 0.06 eV at most). Cells of twice the size moved 15 solution energies by 0.05 eV on average (1.4% of their size, and 0.19 eV at most). VASP in our DFT code's place moved 9 solution energies by 0.01 eV on average (0.3% of their size, and 0.03 eV at most).", "host": {"name": "TaB₂", "structure": "AlB₂ type", "space_group": "P6/mmm (191)", "r²SCAN lattice constants, Å": [3.09, 3.09, 3.304], "r²SCAN bulk modulus, GPa": 315, "supercell": "192 sites, at least 12.36 Å from their images", "formation energy, eV per atom": {"r²SCAN": -0.68, "PBEsol": -0.71, "RPBE": -0.63, "optB86b-vdW": -0.66}, "r²SCAN mean Bader charges, e": {"Ta": 1.53, "B": -0.76}}, "sites": {"on the Ta site": {"solution energy, eV": {"against pure Ta": {"r²SCAN": 0.79, "PBEsol": 1.33, "RPBE": 1.15, "optB86b-vdW": 0.96}}, "agreement": "r²SCAN, PBEsol, RPBE and optB86b-vdW put it from 0.79 to 1.33 eV, a spread of 68% of r²SCAN's value.", "in r²SCAN": {"guest's nearest atoms' distances, Å": {"B": [2.43, 2.43, 2.43, 2.43, 2.43, 2.43, 2.43, 2.43, 2.43, 2.43, 2.43, 2.43], "Ta": [3.09, 3.09, 3.09, 3.09, 3.09, 3.09]}, "guest's Bader charge, e": 0.79, "guest's Bader volume, Å³": 5.7, "guest's moment, μB": 0.0, "relaxation volume, Å³": 0.5, "those distances in the perfect crystal, Å": {"B": [2.43, 2.43, 2.43, 2.43, 2.43, 2.43, 2.43, 2.43, 2.43, 2.43, 2.43, 2.43], "Ta": [3.09, 3.09, 3.09, 3.09, 3.09, 3.09]}, "guest's distance from the site, Å": 0.0, "largest move of a host atom, Å": 0.02, "strain energy of the fixed cell, eV": 0.0, "atoms around the guest (x y z from it, Å)": "B -1.54 -0.89 1.65; B 1.54 0.89 1.65; B 0.00 1.78 1.65; B 0.00 -1.78 1.65; B -1.54 -0.89 -1.65; B -1.54 0.89 1.65; B -1.54 0.89 -1.65; B 1.54 0.89 -1.65; B 1.54 -0.89 1.65; B 0.00 -1.78 -1.65; B 0.00 1.78 -1.65; B 1.54 -0.89 -1.65; Ta -3.09 0.00 0.00; Ta 3.09 0.00 0.00; Ta -1.55 -2.67 0.00; Ta -1.55 2.68 0.00; Ta 1.55 -2.68 0.00; Ta 1.55 2.68 0.00; Ta 0.00 0.00 3.33; Ta 0.00 0.00 -3.33"}}, "added, as an interstitial": {"solution energy, eV": {"r²SCAN": 11.59, "PBEsol": 11.85, "RPBE": 11.43, "optB86b-vdW": 11.38}, "agreement": "r²SCAN, PBEsol, RPBE and optB86b-vdW put it from 11.38 to 11.85 eV, a spread of 4% of r²SCAN's value.", "in r²SCAN": {"form": "The guest is on a site of B, 0.04 Å from its centre. Empty or shared site: B (1.7 Å from the guest). An atom of B (2.1 Å from the guest) lies off the sites, 1.57 Å from an atom of B. An atom of B (2.1 Å from the guest) lies off the sites, 1.57 Å from an atom of B.", "guest's nearest atoms' distances, Å": {"B": [2.06, 2.06, 2.08, 2.08], "Ta": [2.6, 2.6, 2.64, 2.64, 2.64, 2.64]}, "guest's moment, μB": 0.0, "relaxation volume, Å³": 23.7, "atoms around the guest (x y z from it, Å)": "B -1.75 1.08 0.00; B 1.75 1.08 0.00; B 0.00 -1.93 -0.79; B 0.00 -1.93 0.79; Ta 0.00 1.93 -1.74; Ta 0.00 1.93 1.74; Ta -1.63 -0.87 -1.88; Ta 1.63 -0.87 -1.88; Ta 1.63 -0.88 1.88; Ta -1.63 -0.87 1.88; B 1.41 -2.57 0.00; B -1.41 -2.57 0.00; B -3.08 0.04 0.00; B 3.08 0.04 0.00; B 1.57 2.75 0.00; B -1.57 2.75 0.00; B 0.00 0.05 -3.31; B 0.00 0.05 3.31; B -3.03 -1.73 0.00; B 3.03 -1.73 0.00", "strain energy of the fixed cell, eV": 0.31}}}, "notes_on_the_results": {"doubts": ["In r²SCAN this ideal crystal would gain by forming vacancies at any chemical potentials, so a real one probably differs from it, and nothing is given for an equilibrium."]}, "run_times": ["r²SCAN relaxation of the perfect supercell, in our DFT code (192 atoms): 106 s on 16 vCPUs (AMD EPYC).", "r²SCAN single points at the full cutoff, on the fine mesh with a search for lower electronic states, and on the coarse mesh, in our DFT code (192 atoms): 793 s on 16 vCPUs (AMD EPYC).", "single points in PBEsol, RPBE, optB86b-vdW, in our DFT code (192 atoms): 202 s on 8 vCPUs (AMD EPYC).", "relaxations of a reference crystal or molecule in each functional, in our DFT code, 8 runs (1 to 36 atoms): 5 to 49 s each on 8 vCPUs (AMD EPYC).", "a search for single sites' forms with the learned potential PET-OMat-S 1.0, which only proposes structures (192 atoms): 95 s on 4 vCPUs (AMD EPYC).", "r²SCAN relaxations of one site, in our DFT code (192 atoms): 123 s on 8 vCPUs (Intel Xeon 6975P-C).", "r²SCAN single points at the full cutoff, on the fine mesh with a search for lower electronic states, and on the coarse mesh, in our DFT code, 5 runs (192 to 193 atoms): 31 to 40 s each on one H100.", "single points in PBEsol, RPBE, optB86b-vdW, in our DFT code, 2 runs (192 to 193 atoms): 13 to 27 s each on one H100.", "a search for forms and paths with the learned potential PET-OMat-S 1.0, which only proposes structures (193 atoms): 1,759 s on 8 vCPUs (Intel Xeon).", "a stretch of the search for the lowest path, which is many r²SCAN relaxations and elastic bands, in our DFT code (193 atoms): 518 s on one H100."]}